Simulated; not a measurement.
{"formula": "CaSO3", "space_group": "P2_1/c", "property": "phonon spectrum", "method": {"name": "harmonic phonons by finite displacements in r²SCAN", "program": "The DFT code for the forces and phonopy 4.13 for the interpolation, with our own scripts for the force constants and sums", "known_error": "In our tests of r²SCAN on insulators without moments, the highest optical frequency at Γ, without any longitudinal shift, was typically 1.3% from the measured one (91 crystals) and the entropy at 298 K 1.2% (62), with nine in ten within about 6 and 4%, but one soft polar mode was 30% too low."}, "notes": ["The force constants are from frozen waves at 8 distinct wavevectors, on a superlattice that is at least 12 Å across.", "The LO–TO splitting is from Born charges and ε∞ found by perturbation theory with r²SCAN.", "The optical frequencies at Γ are without the shift of the longitudinal modes.", "The sums over the modes are given whether or not the crystal survives to each temperature, and leave out anharmonicity and thermal expansion.", "An instability between the calculated wavevectors could be missed, as could a weak one to a uniform strain.", "The Debye temperature is that of a Debye spectrum with the same mean frequency, and can lie far from the usual one, which rests on the sound waves.", "The dispersion's lines are in the reciprocal axes of the conventional cell, and run from Γ up to the wave that doubles the primitive cell. A point with * is interpolated, which is least sure for the lowest branches, and can make a real mode imaginary. At ζ = 0 the longitudinal modes have their shift for that direction.", "Wavevectors q are in the reciprocal axes of the conventional cell.", "The remaining notes are on the crystal's structure and ground state.", "The gap in r²SCAN is typically 20 to 30% too narrow, by our tests."], "values": {"has_imaginary_modes": false, "highest_frequency_cm-1": 1072, "optical_frequencies_at_gamma_cm-1": [112, 113, 115, 134, 142, 142, 147, 155, 158, 162, 171, 174, 180, 187, 190, 200, 204, 207, 216, 226, 235, 242, 244, 255, 258, 261, 262, 265, 266, 273, 287, 287, 287, 460, 462, 468, 468, 512, 525, 528, 533, 618, 618, 635, 641, 862, 866, 881, 919, 944, 946, 960, 974, 977, 1000, 1003, 1011], "highest_longitudinal_frequency_at_gamma_cm-1": 1072, "frequencies_at_zone_boundary_cm-1": {"q = (1/2, 0, 1/2)": [69, 69, 90, 90, 128, 128, 135, 135, 140, 140, 152, 152, 166, 166, 180, 180, 186, 186, 208, 208, 227, 227, 233, 233, 239, 239, 245, 245, 269, 269, 280, 280, 284, 284, 289, 289, 461, 461, 469, 469, 521, 521, 529, 529, 620, 620, 642, 642, 871, 871, 896, 896, 951, 951, 985, 985, 996, 996, 1001, 1001], "q = (0, 1/2, 0)": [72, 72, 89, 89, 128, 128, 146, 146, 150, 150, 161, 161, 169, 169, 177, 177, 197, 197, 200, 200, 205, 205, 230, 230, 234, 234, 256, 256, 261, 261, 270, 270, 275, 275, 310, 310, 463, 463, 467, 467, 517, 517, 537, 537, 620, 620, 638, 638, 871, 871, 920, 920, 948, 948, 974, 974, 978, 978, 1037, 1037], "q = (1/2, 0, 0)": [80, 88, 119, 120, 126, 128, 134, 141, 146, 154, 159, 167, 173, 174, 182, 189, 196, 204, 207, 209, 210, 222, 224, 228, 240, 247, 251, 251, 253, 262, 264, 266, 274, 291, 319, 320, 457, 464, 467, 469, 509, 521, 526, 529, 619, 624, 640, 645, 867, 887, 894, 906, 946, 948, 953, 982, 988, 997, 1011, 1043], "q = (0, 0, 1/2)": [81, 81, 82, 82, 121, 121, 148, 148, 157, 157, 162, 162, 171, 171, 175, 175, 197, 197, 211, 211, 226, 226, 230, 230, 243, 243, 247, 247, 258, 258, 272, 272, 290, 290, 300, 300, 463, 463, 466, 466, 516, 516, 531, 531, 621, 621, 641, 641, 868, 868, 898, 898, 950, 950, 973, 973, 994, 994, 1052, 1052], "q = (1/2, 1/2, 1/2)": [92, 92, 114, 114, 118, 118, 130, 130, 139, 139, 156, 156, 179, 179, 180, 180, 196, 196, 210, 210, 215, 215, 231, 231, 232, 232, 246, 246, 264, 264, 269, 269, 286, 286, 294, 294, 462, 462, 468, 468, 524, 524, 530, 530, 618, 618, 642, 642, 861, 861, 916, 916, 956, 956, 967, 967, 994, 994, 1016, 1016], "q = (0, 1/2, 1/2)": [93, 93, 115, 115, 133, 133, 141, 141, 153, 153, 166, 166, 173, 173, 185, 185, 206, 206, 208, 208, 213, 213, 224, 224, 233, 233, 244, 244, 262, 262, 273, 273, 286, 286, 302, 302, 461, 461, 472, 472, 518, 518, 528, 528, 623, 623, 640, 640, 871, 871, 898, 898, 963, 963, 965, 965, 978, 978, 1053, 1053], "q = (1/2, 1/2, 0)": [102, 102, 117, 117, 131, 131, 149, 149, 157, 157, 159, 159, 170, 170, 190, 190, 197, 197, 214, 214, 218, 218, 222, 222, 229, 229, 236, 236, 257, 257, 275, 275, 290, 290, 319, 319, 464, 464, 467, 467, 512, 512, 530, 530, 621, 621, 643, 643, 858, 858, 910, 910, 942, 942, 975, 975, 995, 995, 1029, 1029]}, "dispersion_cm-1": {"(ζ, 0, 0)": {"ζ = 0": [0, 0, 0, 112, 113, 115, 134, 142, 147, 147, 155, 162, 168, 171, 174, 180, 187, 190, 200, 204, 207, 216, 226, 235, 242, 244, 255, 258, 261, 264, 266, 273, 286, 287, 287, 351, 460, 462, 468, 469, 512, 526, 528, 533, 618, 632, 635, 641, 862, 881, 907, 919, 946, 953, 960, 974, 977, 1000, 1011, 1019], "ζ = 1/4*": [54, 54, 83, 115, 129, 132, 135, 145, 149, 152, 155, 157, 165, 173, 179, 185, 186, 194, 204, 209, 210, 217, 229, 236, 237, 240, 254, 255, 257, 263, 266, 273, 277, 290, 296, 343, 459, 463, 467, 468, 510, 524, 527, 531, 618, 626, 641, 642, 864, 885, 906, 908, 945, 953, 955, 981, 981, 993, 1017, 1030], "ζ = 1/2": [80, 88, 119, 120, 126, 128, 134, 141, 146, 154, 159, 167, 173, 174, 182, 189, 196, 204, 207, 209, 210, 222, 224, 228, 240, 247, 251, 251, 253, 262, 264, 266, 274, 291, 319, 320, 457, 464, 467, 469, 509, 521, 526, 529, 619, 624, 640, 645, 867, 887, 894, 906, 946, 948, 953, 982, 988, 997, 1011, 1043]}, "(0, ζ, 0)": {"ζ = 0": [0, 0, 0, 112, 114, 115, 134, 142, 142, 148, 157, 158, 162, 171, 174, 180, 187, 192, 200, 204, 207, 226, 231, 235, 242, 244, 258, 260, 261, 262, 265, 271, 287, 287, 287, 335, 460, 465, 468, 469, 512, 525, 528, 535, 618, 622, 635, 641, 866, 881, 917, 919, 944, 946, 964, 974, 977, 1003, 1011, 1052], "ζ = 1/4*": [37, 48, 88, 102, 116, 119, 132, 139, 147, 149, 150, 164, 168, 171, 173, 189, 189, 195, 196, 205, 210, 218, 232, 232, 234, 240, 253, 256, 262, 262, 267, 271, 280, 284, 297, 327, 460, 466, 466, 468, 514, 521, 533, 537, 619, 621, 636, 640, 867, 878, 919, 920, 945, 949, 966, 975, 977, 992, 1022, 1048], "ζ = 1/2": [72, 72, 89, 89, 128, 128, 146, 146, 150, 150, 161, 161, 169, 169, 177, 177, 197, 197, 200, 200, 205, 205, 230, 230, 234, 234, 256, 256, 261, 261, 270, 270, 275, 275, 310, 310, 463, 463, 467, 467, 517, 517, 537, 537, 620, 620, 638, 638, 871, 871, 920, 920, 948, 948, 974, 974, 978, 978, 1037, 1037]}, "(0, 0, ζ)": {"ζ = 0": [0, 0, 0, 112, 113, 115, 134, 142, 143, 147, 155, 162, 162, 171, 174, 180, 187, 190, 200, 204, 215, 216, 226, 235, 242, 244, 255, 258, 261, 263, 266, 273, 283, 287, 287, 359, 460, 462, 469, 469, 512, 528, 531, 533, 618, 619, 635, 641, 862, 875, 881, 919, 946, 960, 974, 977, 990, 1000, 1011, 1071], "ζ = 1/4*": [40, 45, 89, 111, 116, 119, 129, 138, 139, 154, 158, 168, 171, 172, 180, 183, 187, 196, 202, 208, 214, 218, 228, 235, 239, 244, 252, 256, 260, 263, 269, 273, 280, 288, 290, 340, 462, 462, 467, 468, 512, 524, 531, 532, 619, 620, 637, 642, 864, 872, 887, 912, 946, 957, 973, 975, 993, 994, 1030, 1066], "ζ = 1/2": [81, 81, 82, 82, 121, 121, 148, 148, 157, 157, 162, 162, 171, 171, 175, 175, 197, 197, 211, 211, 226, 226, 230, 230, 243, 243, 247, 247, 258, 258, 272, 272, 290, 290, 300, 300, 463, 463, 466, 466, 516, 516, 531, 531, 621, 621, 641, 641, 868, 868, 898, 898, 950, 950, 973, 973, 994, 994, 1052, 1052]}}, "density_of_states": {"bin_width_cm-1": 100, "percent_of_modes": [4, 26, 28, 2, 7, 7, 7, 0, 4, 12, 3]}, "mean_frequency_cm-1": 417, "mean_frequency_by_element_cm-1": {"Ca": 205, "S": 523, "O": 453}, "debye_temperature_of_the_mean_frequency_K": 801, "widest_gap_cm-1": 212, "branch_groups": [{"branches": 36, "range_cm-1": [0, 362], "kinetic_energy_percent": {"O": 52, "Ca": 33, "S": 15}}, {"branches": 4, "range_cm-1": [457, 472], "kinetic_energy_percent": {"O": 87, "S": 12}}, {"branches": 4, "range_cm-1": [509, 537], "kinetic_energy_percent": {"O": 86, "S": 13}}, {"branches": 4, "range_cm-1": [618, 646], "kinetic_energy_percent": {"O": 69, "S": 30}}, {"branches": 4, "range_cm-1": [858, 922], "kinetic_energy_percent": {"O": 62, "S": 38}}, {"branches": 8, "range_cm-1": [941, 1072], "kinetic_energy_percent": {"O": 66, "S": 34}}], "zero_point_energy_meV_per_atom": 77.6, "vibrational_free_energy_meV_per_atom": {"50 K": 77, "100 K": 76, "200 K": 67, "298 K": 51, "600 K": -32, "1000 K": -196}, "vibrational_entropy_J_per_K_mol_atoms": {"50 K": 1.0, "100 K": 4.6, "200 K": 12.5, "298 K": 18.9, "600 K": 33.1, "1000 K": 45.0}, "isochoric_heat_capacity_J_per_K_mol_atoms": {"50 K": 2.6, "100 K": 8.2, "200 K": 14.4, "298 K": 17.8, "600 K": 22.3, "1000 K": 23.9}, "isochoric_specific_heat_at_298_K_J_per_g_K": 0.741, "mean_on_site_force_constant_N_per_m": {"Ca": 115, "S": 746, "O": 281}, "rms_displacement_along_one_axis_at_298_K_Å": {"Ca": 0.09, "S": 0.079, "O": 0.102}, "rms_displacement_along_one_axis_at_0_K_Å": {"Ca": 0.049, "S": 0.044, "O": 0.062}, "rms_displacement_by_axis_at_298_K_Å": {"Ca": {"a": 0.101, "b": 0.082, "c": 0.093}, "S": {"a": 0.082, "b": 0.075, "c": 0.081}, "O": {"a": 0.112, "b": 0.097, "c": 0.103}}}, "measured": ["Measured on CaSO3 (phase not stated): heat capacity 91.7 J/(mol K) (298 K).", "Measured on CaSO3 (phase not stated): heat capacity 21.92 cal/(mol K) (298 K).", "Measured on CaSO3 (phase not stated): standard entropy 101.4 J/(mol K) (298 K).", "Measured on CaSO3 (phase not stated): standard entropy 101.4 J/(mol K), or 20.28 J/(K·mol of atoms) (298 K)."], "structure": {"cell": {"a": 6.21, "b": 6.678, "c": 7.977, "beta": 127.73}, "sites": [["Ca", "4e", 0.165, 0.1425, 0.3781], ["S", "4e", 0.3411, 0.665, 0.5967], ["O", "4e", 0.0991, 0.685, 0.9876], ["O", "4e", 0.2158, 0.0105, 0.9424], ["O", "4e", 0.383, 0.5957, 0.7973]], "relaxed_in": "r²SCAN", "starting_structure": "a guess, made by putting other elements into another crystal's structure, and relaxing or resizing it with learned potentials"}, "ground_state": {"method": "r²SCAN", "program": "dft", "energy_above_hull_meV_per_atom": 85, "magnetic_order": "none"}, "notes_on_the_results": {"notes": ["The zone's boundary is listed only where a wave doubles the cell. The softest mode there has 41% of its kinetic energy on O, 36% on Ca and 23% on S."]}, "run_times": {"this_property": ["r²SCAN single point, 33 runs (20 atoms, 48 k-points): 11 to 31 s each on 4 vCPUs, summing to 14 min.", "r²SCAN single point, 105 runs (40 atoms, 24 k-points): 13 to 37 s each on 16 vCPUs (Intel Xeon), summing to 42 min.", "r²SCAN DFPT permittivity and Born charges with their ground state (20 atoms, 36 k-points, further k-points of its own for the field's response): 22 s on 16 vCPUs (Intel Xeon).", "phonopy, phonon spectrum and thermal properties from given force constants (20 atoms): 5 s on 4 vCPUs (AMD EPYC).", "phonopy, phonon density of states from given force constants (20 atoms): 3 s on 4 vCPUs (AMD EPYC).", "phonopy, phonon dispersion from given force constants (20 atoms): 2 s on 4 vCPUs (AMD EPYC).", "Together these used 12 vCPU-hours."]}}